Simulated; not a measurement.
{"film": "amorphous In–Zn oxide (In:Zn = 1:2)", "defect": "one added F", "series": "Added F atoms in amorphous In–Zn oxide (In:Zn = 1:2), from site to site", "method": "Plane-wave PAW DFT in our DFT code, at the one k-point (¼, ¼, ¼) and at the film's own fixed lattice. r²SCAN found the structures, with the middle of a smooth cutoff at 330 eV in the searches and then at 540 eV. HSE06, DD-PBE0 and HISS are single points at those structures, at 510 eV. DD-PBE0 has 1/ε∞ = 0.249 of exact exchange, by the film's calculated ε∞, and HISS is a double range-separated hybrid. An even number of electrons was relaxed without spin, and then tested for a lower magnetic state in r²SCAN, but not in the hybrids. \"HSE06, relaxed\" is no single point, but has each structure converged again in HSE06. At each charge DFT relaxed starting structures about the site. Where a first round of those gave a form of the wanted sort, with an even number of electrons, a learned potential proposed more. The lowest form of that sort was taken, which needn't be the lowest in the cell. Where hops were searched, it then settled, step by step, into any lower minimum that it reaches with its charge kept, either over less than 0.2 eV or, if that minimum is no hop away, by a way no higher than its lowest hop. The film wasn't annealed about it. Only the ion F⁻ was searched, between the film's atoms or in the place of an O that it pushes out. The first starts lay within about 3.5 Å of the chosen O, and were followed wherever they relaxed to. A hop moves the defect by over 1.5 Å, or changes which anions are bonded to each other. It keeps its charge all the way, and in r²SCAN has a barrier back of at least 0.15 eV. Ways on which the charge leaves for a band weren't aimed at, and don't count. A move of under 2.5 Å counts only if the ion both loses a metal and gains one. Changing places with an O was hardly searched. A hop may only cross the void that it's in, and leaving that can take several times as much, so the lowest doesn't show how mobile it is. A hop's barrier is r²SCAN's highest saddle over the start, with no zero-point energy or correction for images. Where it has several, those within 0.1 eV of that one were tested too, and some lower ones, as where its prefactor is large. Its rate adds the waiting time over any of them that lengthens the wait by a quarter or more in some method. An untested one may still be the slowest. A rate is along that one way, and counts no time in any minimum but the start. A hop's end may fall further. A single hop may be undone, so these aren't the activation energies of diffusion. Climbing-image nudged elastic bands (NEBs) ran towards the likeliest neighbouring minima. A saddle was sought at each hump, and any that converged was relaxed down both sides, until saddles, or NEBs with no hump, joined the two ends, or a few rounds had run. The lowest hops found are given, with each sort of end in turn. Rates are from harmonic transition-state theory with quantum modes and no thermal expansion, times Skodje and Truhlar's tunnelling factor for a parabolic barrier. A prefactor is one saddle's rate divided by exp(−barrier/kT), so it includes the zero-point energy, which the barrier leaves out. Every method's rate has r²SCAN's prefactor, in which any other mode within 15 cm⁻¹ of zero counts as 15. The modes are the whole cell's, at the lower cutoff. Structures and charges are r²SCAN's. A way that was still unjoined after a few rounds of NEBs was dropped, unless those put it under every joined hop, in which case more were run. In, Ga and Zn count as bonded to O, F or N within 2.65, 2.35 and 2.5 Å, and to Cl within 0.35 more. Two anions are bonded within 2.1 Å, or 2.3 with Cl. A metal's count of O leaves out an added O₂. Its bond to O is broken or made if it passes that length by 0.15 Å on both sides.", "film's_making": "The film is modelled by 7 cubic, periodic and stoichiometric cells of 156 atoms, with no surface and no hydrogen of their own. A learned potential cooled each from a melt, at 10 K/ps from 1,900 to 700 K, at no pressure. 1 more of this film's cells was dropped for beginning to crystallise. r²SCAN relaxed the cells to zero pressure, though a cube keeps a shear stress of about 1 GPa, and aged them: it put a vacancy (neutral, and +2) or a proton at each O, or a hydride beside each metal atom, relaxed, undid that and relaxed again, and kept any form that was over 0.04 eV lower with no O–O or metal–metal bond. A wider search can still find lower ones. A sputtered or ALD film isn't made so, and its structure may differ.", "known_errors": "At 14 sites of seven such defects in two compositions, r²SCAN's search was repeated with about twice the starts and paths. Two, of F and Cl in an O's place, found lower starts and hadn't ended. Of the others' 14 lowest barriers, eight stayed within 0.05 eV, and six fell, by 3 to 23%, so a lower hop is often missed. Converged again in cells four times as large, in r²SCAN at the lower cutoff, 13 barriers moved by 0.06 eV (root mean square; 4% of their mean), and one of them by about 20%. Another, which moves 26 atoms, didn't converge there. At the same structures, 94 r²SCAN barriers, none of them O₂'s, differed in VASP by 0.05 eV (root mean square; 4% of their mean), and the oxide ion's by 9%. Against the RPA at the same structures, 131 barriers of F, Cl, N₂ and the oxide ion differed by 8% in r²SCAN, 4% in HSE06, 5% in DD-PBE0 and 14% in HISS (root mean squares, over their mean of 1.3 eV). These defects' prefactors weren't tested, and nor was the harmonic approximation.", "lab_check": "We know of no measured barrier or rate that is surely this defect's, so these values are unchecked.", "cell": {"atoms": "In24 Zn48 O84", "side_Å": 12.48, "film's_density_g/cm³": 6.17}, "site": "cell 5, site 111, an O that was chosen at random, apart from its cell's others", "charges": [{"charge": "−1", "start": {"it_is": "a fluoride ion", "its_anions": [{"atom": "F", "its_metals_(and_how_many_O_each_has)": "Zn at 1.90 Å (3 O), In at 2.44 Å (5 O)", "Bader_charge_e": -0.8}]}, "search": "42 relaxations at neighbouring places, 57 NEBs and 61 saddles, some of which may be the same", "hops": [{"hop": "F moves to another place", "its_move_Å": 1.52, "its_metals": {"kept": "Zn", "lost": "In", "gained": "InZn2"}, "saddles_on_the_way": 6, "at_the_highest": "a rearrangement on the way", "film's_change": {"furthest_move": "F by 1.52 Å", "move_over_0.5_Å": "1 F, 6 Zn, 6 O and 1 In", "bonds_broken": "3 In–O and 6 Zn–O", "bonds_made": "4 Zn–O"}, "saddle": {"its_unstable_mode_moves_most": "O", "its_anions": [{"atom": "F", "its_metals_(and_how_many_O_each_has)": "Zn at 1.88 Å (3 O), Zn at 2.18 Å (4 O), Zn at 2.43 Å (4 O)", "Bader_charge_e": -0.79}], "moving_O's_metals": "Zn at 1.85 Å (4 O), In at 2.03 Å (5 O), In at 2.07 Å (6 O)", "atoms_within_3.5_Å_of_the_moving_O_xyz": "O 0.00 0.00 0.00; Zn 1.44 -0.52 1.03; In -1.82 -0.59 0.68; In -0.18 1.18 -1.70; O -2.15 1.22 -0.73; O 0.44 -2.66 -0.82; Zn 1.69 2.11 0.81; O 2.81 0.51 0.11; O 0.38 2.95 -0.42; O 1.27 1.18 2.47; O -1.26 -2.49 1.44; In -1.01 -2.12 -2.13; O -0.64 -0.37 -3.16; O -2.67 -1.53 -1.06; O 1.43 -1.89 2.36; O 1.69 1.26 -2.74", "imaginary_wavenumber_cm⁻¹": 59}, "end": {"it_is": "a fluoride ion", "its_anions": [{"atom": "F", "its_metals_(and_how_many_O_each_has)": "Zn at 1.89 Å (3 O), Zn at 2.14 Å (3 O), In at 2.42 Å (4 O), Zn at 2.49 Å (4 O)", "Bader_charge_e": -0.8}]}, "end_over_the_start_eV": {"r²SCAN": 0.36, "HSE06": 0.34, "DD-PBE0": 0.35, "HISS": 0.33}, "barrier_eV": {"r²SCAN": 0.64, "HSE06": 0.68, "DD-PBE0": 0.68}, "barrier's_range_across_methods": {"eV": 0.17, "percent_of_their_mean": 25}, "zero-point_change_eV": -0.06, "other_saddles_that_slow_it": [{"over_r²SCAN's_highest_eV": {"r²SCAN": -0.08, "HSE06": 0.06, "DD-PBE0": 0.06, "HISS": 0.26}, "imaginary_wavenumber_cm⁻¹": 95, "zero-point_change_eV": -0.14, "prefactor_THz": {"100 °C": 13000.0, "250 °C": 8200.0, "400 °C": 6600.0}}], "rates": {"100 °C": {"prefactor_THz": 54.0, "log10_of_the_rate_per_second": {"r²SCAN": 5.1, "HSE06": 4.6, "DD-PBE0": 4.5, "HISS": 1.7}, "range_in_decades": 3.5}, "250 °C": {"prefactor_THz": 45.0, "log10_of_the_rate_per_second": {"r²SCAN": 7.5, "HSE06": 7.1, "DD-PBE0": 7.1, "HISS": 5.4}, "range_in_decades": 2.1}, "400 °C": {"prefactor_THz": 41.0, "log10_of_the_rate_per_second": {"r²SCAN": 8.9, "HSE06": 8.5, "DD-PBE0": 8.5, "HISS": 7.4}, "range_in_decades": 1.5}}, "notes": ["Its rates count the other saddle given too, while the barrier and the prefactor beside them are those of r²SCAN's highest alone. A height over it is from single points at both saddles, as the search left them, with spin tested only at a narrow gap.", "Much of the cell rearranges on the way, so its barrier and prefactor may depend strongly on the cell's size."]}, {"hop": "F moves to another place", "its_move_Å": 2.97, "its_metals": {"kept": "none", "lost": "InZn", "gained": "InZn3"}, "saddles_on_the_way": 2, "film's_change": {"furthest_move": "F by 2.97 Å", "move_over_0.5_Å": "1 F, 4 O and 1 Zn", "bonds_broken": "3 Zn–O", "bonds_made": "2 In–O and 3 Zn–O"}, "saddle": {"its_unstable_mode_moves_most": "F", "its_anions": [{"atom": "F", "its_metals_(and_how_many_O_each_has)": "Zn at 2.04 Å (4 O), In at 2.16 Å (5 O), Zn at 2.31 Å (4 O)", "Bader_charge_e": -0.81}], "atoms_within_3.5_Å_of_the_moving_F_xyz": "F 0.00 0.00 0.00; Zn 0.35 1.86 -0.76; In -0.83 -1.98 0.21; Zn -0.47 0.83 2.11; O 0.87 2.05 1.17; O -0.69 -1.10 2.21; O -1.88 -1.00 -1.56; O 0.59 0.87 -2.48; O 0.76 -2.42 -1.11; Zn 1.27 -1.02 -2.34; O 2.40 -1.44 1.25; Zn -1.16 0.16 -2.95; Zn 3.17 0.08 0.37; O -1.38 2.84 -0.89", "imaginary_wavenumber_cm⁻¹": 69}, "end": {"it_is": "a fluoride ion", "its_anions": [{"atom": "F", "its_metals_(and_how_many_O_each_has)": "Zn at 2.04 Å (4 O), Zn at 2.16 Å (4 O), Zn at 2.31 Å (4 O), In at 2.63 Å (5 O)", "Bader_charge_e": -0.81}]}, "end_over_the_start_eV": {"r²SCAN": 0.56, "HSE06": 0.68, "DD-PBE0": 0.68, "HISS": 0.76}, "barrier_eV": {"r²SCAN": 0.79, "HSE06": 0.87, "DD-PBE0": 0.87, "HISS": 0.91}, "barrier's_range_across_methods": {"eV": 0.13, "percent_of_their_mean": 15}, "zero-point_change_eV": -0.03, "rates": {"100 °C": {"prefactor_THz": 16.0, "log10_of_the_rate_per_second": {"r²SCAN": 2.6, "HSE06": 1.5, "DD-PBE0": 1.5, "HISS": 0.9}, "range_in_decades": 1.7}, "250 °C": {"prefactor_THz": 16.0, "log10_of_the_rate_per_second": {"r²SCAN": 5.6, "HSE06": 4.8, "DD-PBE0": 4.9, "HISS": 4.4}, "range_in_decades": 1.2}, "400 °C": {"prefactor_THz": 15.0, "log10_of_the_rate_per_second": {"r²SCAN": 7.3, "HSE06": 6.7, "DD-PBE0": 6.7, "HISS": 6.4}, "range_in_decades": 0.9}}}], "barriers_of_the_other_hops_that_were_found,_in_r²SCAN_at_the_lower_cutoff_eV": [1.42, 1.52, 1.91, 1.92, 2.65, 2.72], "notes": ["While its hops were searched, it settled 0.18 eV under the first search's lowest form, in r²SCAN, and they start from there.", "r²SCAN's search also met a minimum 0.27 eV under the start, with the defect 4.8 Å away and 4 of the atoms moved by over 0.5 Å.", "At the start, relaxing in HSE06 led to another structure, with a move of 0.8 Å, so that has no value."]}], "note_on_the_runs": "A run of rough relaxations has up to four, with the time of all and the steps of the longest.", "run_times": ["rough r²SCAN relaxations of a search, in our DFT code, 12 runs (157 atoms): 105 to 867 s each on 4 vCPUs (AMD EPYC, AMD EPYC 9755, Intel Xeon).", "rough r²SCAN bands, with their saddles and descents, in our DFT code, 57 runs (157 atoms): 186 to 5,401 s each on 4 vCPUs (AMD EPYC, AMD EPYC 9755, Intel Xeon).", "r²SCAN saddle search and single point, in our DFT code, 2 runs (157 atoms): 172 to 174 s each on 8 vCPUs (AMD EPYC).", "single points in HSE06, DD-PBE0, HISS, with the search for lower states, in our DFT code, 4 runs (157 atoms): 35 to 53 s each on one H100.", "HSE06 saddle search and single point, in our DFT code, 2 runs (157 atoms): 28 to 49 s each on one H100.", "r²SCAN relaxation and single point, in our DFT code, 2 runs (157 atoms): 133 to 146 s each on 8 vCPUs (AMD EPYC).", "HSE06 relaxation and single point, in our DFT code, 2 runs (157 atoms): 21 to 24 s each on one H100.", "the whole cell's rough r²SCAN force constants, by finite differences, in our DFT code, 7 runs (157 atoms): 156 to 203 s each on one H100.", "single points in r²SCAN, HSE06, DD-PBE0, HISS, with the search for lower states, in our DFT code, 6 runs (157 atoms): 37 to 63 s each on one H100."]}